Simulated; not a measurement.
{"material": "I4/mmm Ba₄Sb₂O(101) on P-3m1 CaMg₂Bi₂(0001)", "family": "junctions of semiconductors and insulators", "design": {"substrate": "CaMg2Bi2", "film": "Ba4Sb2O", "fit": 1}, "method": "One abrupt interface between two stoichiometric slabs in vacuum, at 0 K, with the film strained to the substrate. Indices are on the axes of each space group's standard setting. Each crystal was relaxed beforehand in r²SCAN+rVV10 in VASP. The learned potential PET-MAD ranked its faces and endings, and with D3 chose the arrangement, and but for magnetic metals and some other magnets set the film's thinning and inner displacements and each slab's far face, which DFT holds as they are. r²SCAN+rVV10 in our DFT code (PAW, 480 eV, dipole correction) relaxed up to 6 Å on each side of the interface, and the same atoms of each slab alone, for up to three pairs of endings. The values are those of the pair with the highest work of separation less the cost of its two cuts, which is the potential's less what the bare slabs gain in DFT. Band edges are those of the unstrained bulk crystals in HSE06, plus any spin–orbit shift, lined up by the atoms' potentials in each slab's middle, and followed to the interface along any field there. The spin–orbit shifts of CaMg₂Bi₂ are HSE06's own, on that build. They're how far the whole zone's edges move, against the mean potential, when the coupling is turned on. The spin–orbit shifts of Ba₄Sb₂O are from r²SCAN in VASP.", "check_against_measurements": {"summary": "The valence offsets were compared with published measurements on 103 pairs, whatever face was measured, and the conduction offsets on 40, many of them derived from measured gaps. They were 0.91 and 0.93 eV off (root mean square). Half of the valence offsets were within 0.38 eV, but 19 missed by over 1 eV, and the worst by 3.9 eV. Sorted afterwards, those with a face that is said to be made neutral by a partly filled plane, or with a warning of a field, did no better than predicting no change, and those with a gap of over 6 eV were about 1.2 eV off. The work and the dipole are unchecked. About a fifth of the library was added after this comparison: most of its magnets, ordered alloys and semimetals, every crystal of over 24 atoms, and those with Pr, Nd or a noble gas.", "properties": {"valence offset": {"bar": "missed, with a mean error in a change of 0.92 eV, against a bar of 0.35 and 1.76 for predicting no change", "least_change_taken_as_resolved": "0.95 eV"}, "conduction offset": {"bar": "missed, with a mean error in a change of 0.70 eV, against a bar of 0.35 and 1.42 for predicting no change", "least_change_taken_as_resolved": "0.95 eV"}}}, "known_limit": "Our DFT code often warns that a k-mesh, which is shifted off Γ, lacks the crystal's symmetry. For 107 bulk crystals with that warning, the HSE06 gaps were within 0.1 eV of VASP's. Its effect on the slabs is untested.", "warnings": ["Nothing tests how far the two crystals would react in time, or whether this interface could be grown. Other faces, endings or oxygen contents can give very different values."], "caution": "Some of these results are doubtful; see the notes after them.", "substrate": {"formula": "CaMg2Bi2", "space_group": "P-3m1", "lattice_lengths_A": [4.734, 4.734, 7.651], "face": "(0001)", "cells_in_the_ending": 1, "outer_planes_before_relaxing": "Mg, Bi at 1.0 Å, Ca at 2.8 Å", "on_the_relaxed_bare_face": "each element's outermost atom lies at a depth of 0.0 Å for Mg, 0.6 Å for Bi and 2.6 Å for Ca", "hse06_gap_eV": 0.5, "r2scan_rvv10_gap_without_spin_orbit_coupling_eV": 1.05, "spin_orbit_coupling_included": true, "bare_ionisation_energy_eV": 3.22, "bare_electron_affinity_eV": 2.72}, "film": {"formula": "Ba4Sb2O", "space_group": "I4/mmm", "lattice_lengths_A": [5.251, 5.251, 18.231], "face": "(101)", "cells_in_the_ending": 1, "outer_planes_before_relaxing": "BaO, Ba at 0.9 Å, Sb at 1.8 Å, Ba at 2.5 Å", "on_the_relaxed_bare_face": "each element's outermost atom lies at a depth of 0.0 Å for Ba, 0.3 Å for O and 1.8 Å for Sb", "note": "The lattice lengths are the unstrained crystal's, and the bare levels the strained film's.", "hse06_gap_eV": 0.96, "r2scan_rvv10_gap_without_spin_orbit_coupling_eV": 0.91, "spin_orbit_coupling_included": true, "bare_ionisation_energy_eV": 2.23, "bare_electron_affinity_eV": 1.28}, "fit": "3 cells of Ba₄Sb₂O(101) on 8 of CaMg₂Bi₂(0001), with [13-1] along [5-4-10], in 155.3 Å² and 225 atoms; the film is strained by +4.1% and −0.2% in the plane and −0.7% along its normal", "values": {"valence_offset_eV": -0.7, "conduction_offset_eV": -0.24, "work_of_separation_J_per_m2": 0.91, "shortest_distance_across_A": 1.9, "interface_dipole_eV": -1.68, "alignment": "staggered (type II), with the lower conduction edge in Ba₄Sb₂O and the higher valence edge in CaMg₂Bi₂"}, "standard_errors": {}, "definitions": {"valence_offset_eV": "The film's valence edge less the substrate's.", "conduction_offset_eV": "The film's conduction edge less the substrate's.", "work_of_separation_J_per_m2": "The energy to part the interface into two relaxed slabs, with the film still strained.", "shortest_distance_across_A": "The shortest distance between an atom of the substrate and one of the film.", "interface_dipole_eV": "How far joining raises the film's levels against the substrate's, from where a common vacuum level puts them."}, "search": ["the learned potential PET-MAD, with D3's dispersion, relaxed 32 placings of 2 pairs of endings, and has a work of separation of 0.94 J/m² for this one", "CaMg₂Bi₂ ends, before relaxing and in one cell of its face, in Mg, Bi at 1.0 Å, Ca at 2.8 Å", "Ba₄Sb₂O ends, before relaxing and in one cell of its face, in BaO, Ba at 0.9 Å, Sb at 1.8 Å, Ba at 2.5 Å"], "other_endings": ["in the same DFT with Ba₄Sb₂O ending in Ba, Sb at 1.0 Å, Ba at 1.7 Å, Sb at 2.4 Å, which ranks 0.18 J/m² behind: valence offset −0.84 eV, conduction offset −0.39 eV, dipole −1.20 eV and work of separation 0.74 J/m², with a bare ionisation energy of 2.86 eV for Ba₄Sb₂O and Sb–Mg nearest across (its joined cell's furthest atom, of Mg, moved 1.55 Å; less sure, for a rearranged joined cell)"], "bonding": "shortest distance across 1.90 Å (O–Mg, the film's atom first); contacts within 1.17 times their covalent radii and 0.7 Å of both atoms' shortest: O–Mg 1.9 per nm² at 1.90–1.98 Å, Sb–Mg 1.9 per nm² at 2.83–3.00 Å, Ba–Bi 5.8 per nm² at 3.40–4.04 Å, Ba–Mg 1.9 per nm² at 3.47–4.10 Å", "structure": {"cell_A": [[-2.367, 12.3, 0.0], [-11.835, -4.1, 0.0], [0.0, 0.0, 60.48]], "symbols": "Mg Bi Ca Bi Mg Mg Bi Ca Bi Mg Mg Bi Ca Bi Mg Mg Bi Ca Bi Mg Mg Bi Ca Bi Mg Mg Bi Ca Bi Mg Mg Bi Ca Bi Mg Mg Bi Ca Bi Mg Mg Bi Ca Bi Mg Mg Bi Ca Bi Mg Mg Bi Ca Bi Mg Mg Bi Ca Bi Mg Mg Bi Ca Bi Mg Mg Bi Ca Bi Mg Mg Bi Ca Bi Mg Mg Bi Ca Bi Mg Mg Bi Ca Bi Mg Mg Bi Ca Bi Mg Mg Bi Ca Bi Mg Mg Bi Ca Bi Mg Mg Bi Ca Bi Mg Mg Bi Ca Bi Mg Mg Bi Ca Bi Mg Mg Bi Ca Bi Mg Ba Sb Ba Sb Ba Ba O Ba Sb Ba Sb Ba Ba O Ba Sb Ba Sb Ba Ba O Ba Sb Ba Sb Ba Ba O Ba Sb Ba Sb Ba Ba O Ba Sb Ba Sb Ba Ba O Ba Sb Ba Sb Ba Ba O Ba Sb Ba Sb Ba Ba O Ba Sb Ba Sb Ba Ba O Ba Sb Ba Sb Ba Ba O Ba Sb Ba Sb Ba Ba O Ba Sb Ba Sb Ba Ba O Ba Sb Ba Sb Ba Ba O Ba Sb Ba Sb Ba Ba O Ba Sb Ba Sb Ba Ba O", "substrate_atoms": 120, "positions_from_the_learned_potential_A": [[-7.1, 1.37, 7.26], [-9.47, 2.74, 7.88], [-9.46, 0.0, 9.85], [-7.1, 1.37, 11.71], [-9.47, 2.73, 12.7], [-7.1, 1.37, 14.67], [-9.47, 2.73, 15.66], [-9.47, -0.0, 17.51], [-7.1, 1.37, 19.36], [-9.47, 2.73, 20.35], [-7.1, 1.37, 22.32], [-9.49, 2.78, 23.31], [-9.25, 0.14, 25.04], [-7.03, 1.31, 27.17], [-9.3, 2.87, 27.59], [-9.47, 5.47, 7.26], [-11.83, 6.84, 7.88], [-11.83, 4.1, 9.85], [-9.47, 5.47, 11.71], [-11.84, 6.83, 12.7], [-9.47, 5.47, 14.67], [-11.84, 6.83, 15.66], [-11.84, 4.1, 17.51], [-9.47, 5.47, 19.36], [-11.84, 6.83, 20.35], [-9.47, 5.47, 22.32], [-11.84, 6.81, 23.31], [-11.88, 4.2, 25.38], [-9.33, 5.62, 27.19], [-11.71, 6.23, 28.74], [-2.37, 1.37, 7.26], [-4.73, 2.74, 7.88], [-4.73, 0.0, 9.85], [-2.37, 1.37, 11.71], [-4.73, 2.73, 12.7], [-2.37, 1.37, 14.67], [-4.73, 2.73, 15.66], [-4.73, -0.0, 17.51], [-2.37, 1.37, 19.36], [-4.73, 2.73, 20.35], [-2.37, 1.37, 22.32], [-4.75, 2.71, 23.27], [-4.67, 0.08, 25.26], [-2.46, 1.58, 27.4], [-5.16, 3.0, 28.62], [-4.74, 5.47, 7.26], [-7.1, 6.84, 7.88], [-7.1, 4.1, 9.85], [-4.73, 5.47, 11.71], [-7.1, 6.83, 12.7], [-4.73, 5.47, 14.67], [-7.1, 6.83, 15.66], [-7.1, 4.1, 17.51], [-4.73, 5.47, 19.36], [-7.1, 6.83, 20.35], [-4.73, 5.47, 22.32], [-7.09, 6.85, 23.33], [-7.11, 4.1, 25.14], [-4.71, 5.3, 26.85], [-6.78, 7.06, 27.95], [-7.1, 9.57, 7.26], [-7.1, -1.36, 7.88], [-9.46, 8.2, 9.85], [-7.1, 9.57, 11.71], [-7.1, -1.37, 12.7], [-7.1, 9.57, 14.67], [-7.1, -1.37, 15.66], [-9.47, 8.2, 17.51], [-7.1, 9.57, 19.36], [-7.1, -1.37, 20.35], [-7.1, 9.57, 22.32], [-7.08, -1.38, 23.31], [-9.48, 8.18, 25.2], [-7.35, 9.79, 27.02], [-7.63, -1.36, 27.87], [-9.47, -2.73, 7.26], [-11.83, -1.36, 7.88], [-14.2, 8.2, 9.85], [-9.47, -2.73, 11.71], [-11.84, -1.37, 12.7], [-9.47, -2.73, 14.67], [-11.84, -1.37, 15.66], [0.0, 0.0, 17.51], [-9.47, -2.73, 19.36], [-11.84, -1.37, 20.35], [-9.47, -2.73, 22.32], [-11.82, -1.4, 23.38], [-2.41, 11.77, 25.28], [-9.69, -3.27, 27.14], [-11.83, -1.5, 26.37], [-11.84, 1.37, 7.26], [-2.37, 6.84, 7.88], [-2.36, 4.1, 9.85], [-11.84, 1.37, 11.71], [-2.37, 6.83, 12.7], [-11.84, 1.37, 14.67], [-2.37, 6.83, 15.66], [-2.37, 4.1, 17.51], [-11.84, 1.37, 19.36], [-2.37, 6.83, 20.35], [-11.84, 1.37, 22.32], [-2.36, 6.89, 23.33], [-2.5, 4.16, 24.92], [-11.62, 1.36, 26.94], [-2.14, 4.39, 28.2], [-2.37, 9.57, 7.26], [-4.73, 10.94, 7.88], [-4.73, 8.2, 9.85], [-2.37, 9.57, 11.71], [-4.73, 10.93, 12.7], [-2.37, 9.57, 14.67], [-4.73, 10.93, 15.66], [-4.73, 8.2, 17.51], [-2.37, 9.57, 19.36], [-4.73, 10.93, 20.35], [-2.37, 9.57, 22.32], [-4.76, 10.92, 23.33], [-4.75, 8.27, 25.33], [-2.45, 9.41, 27.74], [-0.34, -0.09, 28.74], [-11.63, -1.63, 53.22], [-1.35, -0.22, 52.37], [-2.46, 8.79, 52.24], [-6.16, 7.83, 51.56], [-12.54, 7.73, 50.28], [-4.66, 10.44, 49.57], [-2.4, 8.9, 49.68], [-3.71, 6.62, 48.81], [-0.71, 0.88, 47.78], [-1.9, 9.75, 47.09], [-5.46, 9.04, 46.4], [-11.89, 8.89, 45.43], [-3.91, 11.74, 44.59], [-13.38, 6.28, 44.59], [-3.03, 7.76, 43.74], [-11.82, -1.96, 42.77], [-13.01, 6.9, 42.08], [-4.74, 10.3, 41.39], [-6.43, 7.41, 40.42], [-0.82, 0.7, 39.58], [-12.65, 7.54, 39.58], [-2.31, 9.02, 38.73], [-3.99, 6.13, 37.76], [-12.29, 8.16, 37.07], [-4.01, 11.55, 36.38], [-5.7, 8.67, 35.42], [-11.93, -2.14, 34.57], [-11.92, 8.8, 34.57], [-13.5, 6.16, 33.76], [-3.24, 7.38, 33.03], [-9.27, -3.0, 32.1], [-0.82, 0.44, 31.48], [-5.44, 10.11, 30.09], [-10.74, -0.91, 29.61], [-8.19, -1.54, 29.76], [-4.53, 5.2, 53.22], [-6.08, 2.51, 52.37], [-4.83, -0.78, 52.24], [-8.53, -1.73, 51.56], [-3.07, 2.26, 50.28], [-7.03, 0.87, 49.57], [-4.77, -0.67, 49.68], [-8.44, 9.35, 48.81], [-5.44, 3.62, 47.78], [-4.27, 0.18, 47.09], [-7.83, -0.52, 46.4], [-2.42, 3.42, 45.43], [-6.28, 2.18, 44.59], [-3.91, 0.82, 44.59], [-5.4, -1.81, 43.74], [-4.72, 4.87, 42.77], [-3.55, 1.44, 42.08], [-7.11, 0.73, 41.39], [-8.8, -2.16, 40.42], [-5.55, 3.43, 39.58], [-3.18, 2.07, 39.58], [-4.67, -0.55, 38.73], [-8.72, 8.86, 37.76], [-2.82, 2.69, 37.07], [-6.38, 1.99, 36.38], [-8.07, -0.9, 35.42], [-4.83, 4.69, 34.57], [-2.46, 3.33, 34.57], [-3.89, 0.7, 33.83], [-7.99, 10.12, 32.81], [-2.17, 3.74, 31.94], [-5.56, 3.36, 31.41], [-7.18, 0.4, 30.94], [-3.94, 6.65, 29.86], [-1.84, 5.15, 29.92], [-9.26, 7.93, 53.22], [-10.82, 5.24, 52.37], [-9.56, 1.95, 52.24], [-1.43, 5.1, 51.56], [-7.8, 4.99, 50.28], [-11.76, 3.6, 49.57], [-9.5, 2.06, 49.68], [-10.81, -0.21, 48.81], [-10.18, 6.35, 47.78], [-9.01, 2.91, 47.09], [-12.56, 2.21, 46.4], [-7.15, 6.15, 45.43], [-11.01, 4.91, 44.59], [-8.64, 3.55, 44.59], [-10.13, 0.93, 43.74], [-9.45, 7.61, 42.77], [-8.28, 4.17, 42.08], [-11.84, 3.46, 41.39], [-1.69, 4.68, 40.42], [-10.29, 6.17, 39.58], [-7.92, 4.81, 39.58], [-9.41, 2.18, 38.73], [-11.09, -0.7, 37.76], [-7.56, 5.43, 37.07], [-11.11, 4.72, 36.38], [-12.8, 1.83, 35.42], [-9.56, 7.42, 34.57], [-7.19, 6.06, 34.57], [-8.75, 3.5, 33.81], [-10.32, 0.56, 32.76], [-6.93, 6.53, 32.0], [-10.63, 5.97, 31.52], [-12.12, 2.91, 30.57], [-9.08, 8.53, 29.77], [-6.4, 7.66, 29.78]], "relaxed_positions_A": [[-7.1, 1.37, 7.26], [-9.47, 2.74, 7.88], [-9.46, 0.0, 9.85], [-7.1, 1.37, 11.71], [-9.47, 2.73, 12.7], [-7.1, 1.37, 14.67], [-9.47, 2.73, 15.66], [-9.47, 0.0, 17.51], [-7.1, 1.37, 19.36], [-9.47, 2.73, 20.35], [-7.1, 1.37, 22.32], [-9.49, 2.78, 23.3], [-9.26, 0.15, 25.04], [-7.03, 1.34, 27.16], [-9.31, 2.85, 27.65], [-9.47, 5.47, 7.26], [-11.83, 6.84, 7.88], [-11.83, 4.1, 9.85], [-9.47, 5.47, 11.71], [-11.84, 6.83, 12.7], [-9.47, 5.47, 14.67], [-11.84, 6.83, 15.66], [-11.84, 4.1, 17.51], [-9.47, 5.47, 19.36], [-11.84, 6.83, 20.35], [-9.47, 5.47, 22.32], [-11.84, 6.82, 23.31], [-11.88, 4.22, 25.38], [-9.33, 5.6, 27.18], [-11.72, 6.22, 28.74], [-2.37, 1.37, 7.26], [-4.73, 2.74, 7.88], [-4.73, 0.0, 9.85], [-2.37, 1.37, 11.71], [-4.73, 2.73, 12.7], [-2.37, 1.37, 14.67], [-4.73, 2.73, 15.66], [-4.73, 0.0, 17.51], [-2.37, 1.37, 19.36], [-4.73, 2.73, 20.35], [-2.37, 1.37, 22.32], [-4.76, 2.71, 23.27], [-4.67, 0.08, 25.28], [-2.46, 1.56, 27.38], [-5.16, 3.0, 28.62], [-4.74, 5.47, 7.26], [-7.1, 6.84, 7.88], [-7.1, 4.1, 9.85], [-4.73, 5.47, 11.71], [-7.1, 6.83, 12.7], [-4.73, 5.47, 14.67], [-7.1, 6.83, 15.66], [-7.1, 4.1, 17.51], [-4.73, 5.47, 19.36], [-7.1, 6.83, 20.35], [-4.73, 5.47, 22.32], [-7.09, 6.84, 23.32], [-7.1, 4.1, 25.16], [-4.69, 5.31, 26.85], [-6.78, 7.02, 27.96], [-7.1, 9.57, 7.26], [-7.1, -1.36, 7.88], [-9.46, 8.2, 9.85], [-7.1, 9.57, 11.71], [-7.1, -1.37, 12.7], [-7.1, 9.57, 14.67], [-7.1, -1.37, 15.66], [-9.47, 8.2, 17.51], [-7.1, 9.57, 19.36], [-7.1, -1.37, 20.35], [-7.1, 9.57, 22.32], [-7.08, -1.37, 23.31], [-9.47, 8.17, 25.2], [-7.3, 9.77, 27.01], [-7.59, -1.35, 27.86], [-9.47, -2.73, 7.26], [-11.83, -1.36, 7.88], [-14.2, 8.2, 9.85], [-9.47, -2.73, 11.71], [-11.84, -1.37, 12.7], [-9.47, -2.73, 14.67], [-11.84, -1.37, 15.66], [0.0, 0.0, 17.51], [-9.47, -2.73, 19.36], [-11.84, -1.37, 20.35], [-9.47, -2.73, 22.32], [-11.82, -1.4, 23.37], [-2.43, 11.76, 25.29], [-9.67, -3.27, 27.11], [-11.83, -1.51, 26.37], [-11.84, 1.37, 7.26], [-2.37, 6.84, 7.88], [-2.36, 4.1, 9.85], [-11.84, 1.37, 11.71], [-2.37, 6.83, 12.7], [-11.84, 1.37, 14.67], [-2.37, 6.83, 15.66], [-2.37, 4.1, 17.51], [-11.84, 1.37, 19.36], [-2.37, 6.83, 20.35], [-11.84, 1.37, 22.32], [-2.36, 6.89, 23.33], [-2.51, 4.16, 24.91], [-11.63, 1.37, 26.92], [-2.13, 4.39, 28.2], [-2.37, 9.57, 7.26], [-4.73, 10.94, 7.88], [-4.73, 8.2, 9.85], [-2.37, 9.57, 11.71], [-4.73, 10.93, 12.7], [-2.37, 9.57, 14.67], [-4.73, 10.93, 15.66], [-4.73, 8.2, 17.51], [-2.37, 9.57, 19.36], [-4.73, 10.93, 20.35], [-2.37, 9.57, 22.32], [-4.76, 10.92, 23.32], [-4.75, 8.27, 25.35], [-2.47, 9.4, 27.73], [-0.33, -0.08, 28.75], [-11.63, -1.66, 53.23], [-1.35, -0.25, 52.39], [-2.47, 8.76, 52.25], [-6.17, 7.81, 51.57], [-12.54, 7.71, 50.29], [-4.67, 10.41, 49.58], [-2.4, 8.87, 49.7], [-3.72, 6.6, 48.83], [-0.71, 0.86, 47.8], [-1.91, 9.72, 47.1], [-5.47, 9.02, 46.41], [-11.89, 8.86, 45.45], [-3.91, 11.72, 44.6], [-13.38, 6.26, 44.6], [-3.04, 7.74, 43.75], [-11.82, -1.98, 42.79], [-13.02, 6.88, 42.1], [-4.74, 10.28, 41.4], [-6.43, 7.39, 40.44], [-0.82, 0.68, 39.59], [-12.66, 7.52, 39.59], [-2.31, 8.99, 38.74], [-4.0, 6.11, 37.78], [-12.3, 8.14, 37.09], [-4.02, 11.53, 36.39], [-5.71, 8.64, 35.43], [-11.93, -2.17, 34.58], [-11.93, 8.77, 34.58], [-13.5, 6.18, 33.75], [-3.25, 7.38, 33.06], [-9.27, -2.99, 32.12], [-0.82, 0.42, 31.5], [-5.46, 10.11, 30.1], [-10.7, -0.88, 29.58], [-8.15, -1.54, 29.75], [-4.53, 5.18, 53.23], [-6.09, 2.49, 52.39], [-4.83, -0.8, 52.25], [-8.54, -1.76, 51.57], [-3.07, 2.24, 50.29], [-7.04, 0.85, 49.58], [-4.77, -0.69, 49.7], [-8.45, 9.33, 48.83], [-5.45, 3.59, 47.8], [-4.28, 0.16, 47.1], [-7.84, -0.55, 46.41], [-2.43, 3.4, 45.45], [-6.28, 2.15, 44.6], [-3.91, 0.79, 44.6], [-5.4, -1.83, 43.75], [-4.72, 4.85, 42.79], [-3.55, 1.41, 42.1], [-7.11, 0.71, 41.4], [-8.8, -2.18, 40.44], [-5.56, 3.41, 39.59], [-3.19, 2.05, 39.59], [-4.68, -0.57, 38.74], [-8.73, 8.84, 37.78], [-2.83, 2.67, 37.09], [-6.39, 1.96, 36.39], [-8.08, -0.92, 35.43], [-4.83, 4.67, 34.58], [-2.46, 3.31, 34.58], [-3.86, 0.7, 33.84], [-7.99, 10.1, 32.83], [-2.16, 3.72, 31.96], [-5.55, 3.37, 31.42], [-7.17, 0.39, 30.96], [-3.94, 6.66, 29.87], [-1.84, 5.14, 29.93], [-9.27, 7.91, 53.23], [-10.82, 5.22, 52.39], [-9.57, 1.93, 52.25], [-1.44, 5.08, 51.57], [-7.81, 4.97, 50.29], [-11.77, 3.58, 49.58], [-9.51, 2.04, 49.7], [-10.82, -0.24, 48.83], [-10.18, 6.33, 47.8], [-9.01, 2.89, 47.1], [-12.57, 2.19, 46.41], [-7.16, 6.13, 45.45], [-11.02, 4.89, 44.6], [-8.65, 3.53, 44.6], [-10.14, 0.91, 43.75], [-9.46, 7.58, 42.79], [-8.29, 4.15, 42.1], [-11.84, 3.44, 41.4], [-1.7, 4.65, 40.44], [-10.29, 6.14, 39.59], [-7.92, 4.78, 39.59], [-9.41, 2.16, 38.74], [-11.1, -0.73, 37.78], [-7.56, 5.4, 37.09], [-11.12, 4.7, 36.39], [-12.81, 1.81, 35.43], [-9.57, 7.4, 34.58], [-7.2, 6.04, 34.58], [-8.74, 3.52, 33.83], [-10.32, 0.56, 32.78], [-6.95, 6.53, 32.01], [-10.64, 5.97, 31.53], [-12.14, 2.91, 30.62], [-9.08, 8.53, 29.76], [-6.41, 7.64, 29.79]], "largest_force_eV_per_A": 0.033}, "notes_on_the_results": {"warnings": ["The joined cell has rearranged, moving an atom of Mg in CaMg₂Bi₂ by 2.5 Å, and another search could end elsewhere.", "The comparison with measurements had no search of the whole zone, and took every spin–orbit shift from r²SCAN, so it doesn't test how the edges of CaMg₂Bi₂ are found here."]}, "run_times": ["structure search with the learned potential PET-MAD and D3 (225 atoms): 314 s on 16 vCPUs (AMD EPYC).", "r²SCAN+rVV10 potentials and edges of a bulk crystal in our DFT code, 2 runs (5 to 7 atoms): 5 to 7 s each on 16 vCPUs (AMD EPYC).", "HSE06 band edges of a bulk crystal in our DFT code, 2 runs (5 to 7 atoms): 7 to 15 s each on 16 vCPUs (AMD EPYC).", "r²SCAN+rVV10 relaxation of a slab in our DFT code, 5 runs (105 to 225 atoms): 188 to 1,365 s each on 16 vCPUs (Intel Xeon).", "r²SCAN+rVV10 single point of a slab in our DFT code, 5 runs (105 to 225 atoms): 108 to 778 s each on 16 vCPUs (Intel Xeon).", "HSE06 band edges of CaMg₂Bi₂, at listed points and over the zone, in our DFT code (5 atoms): 13 s on 16 vCPUs (AMD EPYC).", "HSE06 band edges of CaMg₂Bi₂ over the zone, without and with spin–orbit coupling, each started from r²SCAN, in our DFT code (5 atoms): 109 s on 16 vCPUs (Intel Xeon).", "HSE06 band edges of Ba₄Sb₂O, at listed points and over the zone, in our DFT code (7 atoms): 13 s on 16 vCPUs (Intel Xeon)."]}